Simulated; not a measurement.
{"property": "how strain changes a point defect's energies", "host": "wurtzite AlN", "formula": "AlN", "defect": "Ga on a site of Al paired with S on a site of N", "symbol": "Ga_Al–S_N", "method": "Plane-wave PAW DFT, in a supercell of 300 sites with one k-point at Γ, Gaussian smearing of 0.01 eV and no symmetry, at 0 K and without vibrations, dispersion or spin–orbit coupling. Each charge starts from its own lowest site, structure and spin, which a search of many sites, rebonded shapes and random moves had found in r²SCAN and HSE06, without strain and with an older build. HSE06 relaxed the atoms to 0.005 eV/Å without strain, and to 0.01 at each strain of the series. DD-r²SCAN and r²SCAN each moved the atoms again, without strain. Each method has its own lattice and elastic constants, and its cutoff's middle is 510 eV in HSE06, 570 eV in DD-r²SCAN and 570 eV in r²SCAN. DD-r²SCAN is a dielectric-dependent global hybrid on r²SCAN, whose 23.6% of exact exchange is the inverse of r²SCAN's optical permittivity. G₀W₀ gives only the slope of the host's gap, on r²SCAN's orbitals and lattice and among 6×6×2 k-points, and warned that its gap or screening isn't converged. Each relaxed cell was searched for lower electronic states, with an open shell's net spin held. A strained one starts from the unstrained structure and magnetic order, so another form may come lower under strain. Dipoles come from the stress less the perfect supercell's, averaged over the defect's own symmetry. Charged formation energies have Kumagai and Oba's correction, with r²SCAN's static permittivity and its slope in the strain. Their dipoles take the band edge's own slope, in place of the program's estimated offset.", "known_error": "Against measurements, and as a share of their mean size, HSE06 missed the volumes of 12 dopants in Si, Ge, GaAs and diamond by 20% on average, the pressure shifts of 16 levels in Si, Ge, GaAs and InP by 19%, and the traceless dipoles of 6 defects in Si and diamond by 26%, with every clear sign right. Most of those levels' shifts are largely the band's own. No other host was checked, and so no oxide or nitride.", "definitions": "Strain and stress are positive in tension. The conventional cell's a lies along x and its b in the plane of x and y, and tensors are listed as xx, yy, zz, yz, xz and xy. The elastic dipole is minus the formation energy's slope in the strain, with the atoms' chemical potentials fixed. The relaxation volume is that energy's slope in the pressure, where 1 Å³ is 6.24 meV/GPa. It's the crystal's change of volume at a fixed number of sites. An atom's listed neighbours are only its nearest, and may leave out bonds that are over about a tenth longer. A charged defect's values depend on where its electrons go, and have the Fermi level tied to the valence band's top unless they name the conduction band. Where a strain splits either edge, dipoles and slopes take its mean, while the series takes the highest valence state and the lowest conduction one. Under biaxial strain the crystal is a film on the named plane with a free face, and under uniaxial stress a bar along the named direction with free sides, both by linear elasticity. Slopes are for the printed orientation under each equivalent plane or direction. The series takes at each sign the one that lowers the energy most, as if the defect could turn. Each charge is oriented and turned by itself, so the difference of two charges' printed slopes needn't be a level's. The values hold only for the printed form and its copies under the host's symmetry. Any form on an unlike site or along an unlike bond (basal instead of along c, or the reverse) wasn't strained, though it can lie close in energy and have slopes of the other sign.", "notes": [], "host_crystal": {"space_group": "P6_3mc", "a_b_c_Å": {"HSE06": [3.105, 3.105, 4.968], "DD-r²SCAN": [3.094, 3.094, 4.951], "r²SCAN": [3.107, 3.107, 4.979]}, "volume_per_atom_Å3": {"HSE06": 10.37, "DD-r²SCAN": 10.26, "r²SCAN": 10.41}, "bulk_modulus_GPa": {"HSE06": 212, "DD-r²SCAN": 220, "r²SCAN": 210}, "elastic_constants_in_HSE06_GPa": {"C11": 406, "C12": 140, "C13": 110, "C33": 381, "C44": 123, "C66": 133}, "band_gap_eV": {"HSE06": 5.62, "DD-r²SCAN": 6.79, "r²SCAN": 4.91}, "gap_under_pressure_meV_per_GPa": {"HSE06": 43.7, "DD-r²SCAN": 43.8, "r²SCAN": 42.1, "G₀W₀": 47.5}, "dipole_to_add_per_unit_charge_for_the_conduction_band_in_HSE06_eV": [12.2, 12.2, 4.4, 0.0, 0.0, 0.0]}, "states": [{"charge": 1, "net_spin_μB": 0, "structure_in_HSE06": {"point_group_within_0.1_Å": "m", "in_words": "One S has 3 Al at 2.21 to 2.26 Å and 1 Ga at 2.23 Å, and lies on a site of N, which in the perfect crystal has 4 neighbours at a mean 1.89 Å. One Ga has 3 N at 1.90 to 1.91 Å and 1 S at 2.23 Å, and lies 0.30 Å from a site of Al, which in the perfect crystal has 4 neighbours at a mean 1.89 Å. The host's other largest moves are Al by 0.43 Å, Al by 0.31 Å and Al by 0.31 Å.", "nearest_atoms_Å": ["Ga 0.91 0.52 0.38", "S -0.91 -0.52 -0.38", "N 2.31 -0.54 -0.34", "N 0.69 2.27 -0.34", "N 0.69 0.40 2.27", "Al -0.89 -2.59 0.38", "Al -2.69 0.53 0.38", "Al -0.89 -0.51 -2.64"]}, "Bader_charges_and_volumes_in_HSE06": "S -1.55 e and 22.0 Å³; Ga +1.61 e and 8.9 Å³; the perfect host's Al +2.48 e and 3.7 Å³; the perfect host's N -2.48 e and 17.0 Å³", "elastic_dipole_eV": {"HSE06": [14.8, 15.1, 23.8, -0.2, -0.3, -0.3], "DD-r²SCAN": [15.3, 15.6, 24.4, -0.2, -0.3, -0.3], "r²SCAN": [14.8, 15.1, 23.9, -0.2, -0.3, -0.3]}, "relaxation_volume_Å3": {"HSE06": 13.8, "DD-r²SCAN": 13.7, "r²SCAN": 14.0}, "relaxation_volume_with_the_Fermi_level_at_the_conduction_band_Å3": {"HSE06": 20.8, "DD-r²SCAN": 20.7, "r²SCAN": 20.8}, "slopes_of_the_formation_energy": {"meV_per_%_of_biaxial_strain": {"(0 0 1)": {"HSE06": -162, "DD-r²SCAN": -171, "r²SCAN": -168}}, "meV_per_%_of_strain_under_uniaxial_stress": {"[1 0 0], [1 1 0]": {"HSE06": -55, "DD-r²SCAN": -59, "r²SCAN": -58}, "[0 1 0]": {"HSE06": -62, "DD-r²SCAN": -65, "r²SCAN": -64}}}}, {"charge": 0, "net_spin_μB": 1, "structure_in_HSE06": {"point_group_within_0.04_Å": "m", "in_words": "One S has 3 Al at 2.21 to 2.25 Å and 1 Ga at 2.36 Å, and lies on a site of N, which in the perfect crystal has 4 neighbours at a mean 1.89 Å. One Ga has 3 N at 1.96 to 1.97 Å, 1 S at 2.36 Å and 2 Al at 2.64 Å, and lies 0.58 Å from a site of Al, which in the perfect crystal has 4 neighbours at a mean 1.89 Å. The host's other largest moves are Al by 0.35 Å. The largest moments, in μB, are 0.26 on Ga.", "nearest_atoms_Å": ["Ga 0.96 0.56 0.39", "S -0.96 -0.56 -0.39", "N 2.17 -0.72 -0.48", "N 0.46 2.23 -0.48", "N 0.49 0.28 2.28", "Al -1.05 -2.65 0.30", "Al -2.82 0.41 0.30", "Al -1.04 -0.60 -2.63", "Al 3.59 0.32 0.22", "Al 2.07 2.95 0.22"]}, "Bader_charges_and_volumes_in_HSE06": "S -1.60 e and 22.6 Å³; Ga +1.12 e and 10.8 Å³", "elastic_dipole_eV": {"HSE06": [20.4, 20.8, 23.9, -0.2, -0.4, -0.3], "DD-r²SCAN": [20.8, 21.1, 24.6, -0.2, -0.3, -0.3], "r²SCAN": [20.2, 20.6, 24.0, -0.3, -0.4, -0.4]}, "relaxation_volume_Å3": {"HSE06": 16.5, "DD-r²SCAN": 16.2, "r²SCAN": 16.6}, "slopes_of_the_formation_energy": {"meV_per_%_of_biaxial_strain": {"(0 0 1)": {"HSE06": -273, "DD-r²SCAN": -280, "r²SCAN": -276}}, "meV_per_%_of_strain_under_uniaxial_stress": {"[1 0 0], [1 1 0]": {"HSE06": -94, "DD-r²SCAN": -98, "r²SCAN": -95}, "[0 1 0]": {"HSE06": -102, "DD-r²SCAN": -104, "r²SCAN": -104}}}}, {"charge": -1, "net_spin_μB": 0, "structure_in_HSE06": {"point_group_within_0.1_Å": "m", "in_words": "One S has 3 Al at 2.21 to 2.25 Å and 1 Ga at 2.44 Å, and lies 0.18 Å from a site of N, which in the perfect crystal has 4 neighbours at a mean 1.89 Å. One Ga has 3 N at 2.05 to 2.07 Å, 1 S at 2.44 Å and 2 Al at 2.45 to 2.46 Å, and lies 0.73 Å from a site of Al, which in the perfect crystal has 4 neighbours at a mean 1.89 Å. The host's other largest moves are Al by 0.32 Å.", "nearest_atoms_Å": ["Ga 1.00 0.58 0.40", "S -1.00 -0.58 -0.40", "N 0.33 2.25 -0.58", "N 2.11 -0.84 -0.58", "N 0.36 0.21 2.34", "Al -1.14 -2.68 0.25", "Al -2.89 0.36 0.25", "Al -1.12 -0.65 -2.64", "Al 3.43 0.30 0.19", "Al 1.97 2.82 0.19"]}, "Bader_charges_and_volumes_in_HSE06": "S -1.61 e and 23.0 Å³; Ga +0.51 e and 12.7 Å³", "elastic_dipole_eV": {"HSE06": [28.0, 28.1, 23.7, -0.1, -0.2, -0.1], "DD-r²SCAN": [28.7, 28.6, 24.4, 0.0, -0.1, 0.0], "r²SCAN": [27.6, 28.0, 23.7, -0.2, -0.4, -0.4]}, "relaxation_volume_Å3": {"HSE06": 20.0, "DD-r²SCAN": 19.7, "r²SCAN": 20.1}, "relaxation_volume_with_the_Fermi_level_at_the_conduction_band_Å3": {"HSE06": 13.0, "DD-r²SCAN": 12.6, "r²SCAN": 13.3}, "slopes_of_the_formation_energy": {"meV_per_%_of_biaxial_strain": {"(0 0 1)": {"HSE06": -424, "DD-r²SCAN": -435, "r²SCAN": -425}}, "meV_per_%_of_strain_under_uniaxial_stress": {"[1 0 0], [1 1 0]": {"HSE06": -149, "DD-r²SCAN": -155, "r²SCAN": -149}, "[0 1 0]": {"HSE06": -152, "DD-r²SCAN": -154, "r²SCAN": -157}}}}], "levels": [{"transition": "(+1/0)", "above_the_valence_band_eV": {"HSE06": 5.17, "DD-r²SCAN": 5.73, "r²SCAN": 4.5}, "growth_of_its_distance_from_the_valence_band_meV_per_GPa": {"HSE06": 17, "DD-r²SCAN": 16, "r²SCAN": 16}, "growth_of_its_distance_from_the_conduction_band_meV_per_GPa": {"HSE06": 27, "DD-r²SCAN": 28, "r²SCAN": 26}}, {"transition": "(0/-1)", "above_the_valence_band_eV": {"HSE06": 5.27, "DD-r²SCAN": 5.98, "r²SCAN": 4.68}, "growth_of_its_distance_from_the_valence_band_meV_per_GPa": {"HSE06": 22, "DD-r²SCAN": 21, "r²SCAN": 22}, "growth_of_its_distance_from_the_conduction_band_meV_per_GPa": {"HSE06": 22, "DD-r²SCAN": 22, "r²SCAN": 21}}], "agreement_of_the_methods": "Each of the defect's volumes and slopes has 3 methods. Of the 18 that aren't close to zero, they agree on every sign, and their range is a median 3% of the largest size. They agree on the order of the charges' volumes.", "series_in_HSE06": {"hydrostatic_pressure": {"volume_change_%": [-1.5, 0.0, 1.5], "pressure_GPa": [3.27, 0.0, -3.08], "band_gap_eV": [5.761, 5.623, 5.485], "charge_+1": {"change_in_formation_energy_meV": [278, 0, -271], "the_same_at_the_conduction_band_meV": [416, 0, -408], "mean_distance_from_S_to_its_3_nearest_Al_Å": [2.213, 2.223, 2.233], "mean_distance_from_Ga_to_its_3_nearest_N_Å": [1.893, 1.901, 1.909]}, "charge_0": {"change_in_formation_energy_meV": [331, 0, -324], "mean_distance_from_S_to_its_3_nearest_Al_Å": [2.209, 2.219, 2.229], "mean_distance_from_Ga_to_its_3_nearest_N_Å": [1.95, 1.96, 1.97]}, "charge_-1": {"change_in_formation_energy_meV": [398, 0, -393], "mean_distance_from_S_to_its_3_nearest_Al_Å": [2.21, 2.22, 2.229], "mean_distance_from_Ga_to_its_3_nearest_N_Å": [2.044, 2.058, 2.072]}, "(+1/0)_above_the_valence_band_eV": [5.219, 5.167, 5.113], "(0/-1)_above_the_valence_band_eV": [5.333, 5.266, 5.196]}, "biaxial_strain_on_(0 0 1)": {"strain_%": [-2.0, -1.0, 0.0, 1.0, 2.0], "stress_GPa": [-10.51, -5.05, 0.0, 4.65, 8.92], "volume_change_per_unit_strain": 1.42, "band_gap_eV": [6.014, 5.84, 5.623, 5.405, 5.189], "rise_of_the_valence_top_beyond_its_mean_slope_meV": [28, -2, 0, -4, -15], "charge_+1": {"change_in_formation_energy_meV": [356, 161, 0, -165, -334], "the_same_at_the_conduction_band_meV": [748, 378, 0, -383, -767], "mean_distance_from_S_to_its_3_nearest_Al_Å": [2.202, 2.212, 2.223, 2.235, 2.247], "mean_distance_from_Ga_to_its_3_nearest_N_Å": [1.887, 1.894, 1.901, 1.908, 1.915]}, "charge_0": {"change_in_formation_energy_meV": [537, 271, 0, -275, -554], "mean_distance_from_S_to_its_3_nearest_Al_Å": [2.198, 2.209, 2.219, 2.23, 2.242], "mean_distance_from_Ga_to_its_3_nearest_N_Å": [1.944, 1.952, 1.96, 1.968, 1.977]}, "charge_-1": {"change_in_formation_energy_meV": [795, 420, 0, -426, -857], "mean_distance_from_S_to_its_3_nearest_Al_Å": [2.199, 2.209, 2.22, 2.23, 2.241], "mean_distance_from_Ga_to_its_3_nearest_N_Å": [2.037, 2.047, 2.058, 2.07, 2.084]}, "(+1/0)_above_the_valence_band_eV": [5.348, 5.277, 5.167, 5.057, 4.947], "(0/-1)_above_the_valence_band_eV": [5.523, 5.415, 5.266, 5.115, 4.963]}, "uniaxial_stress_along_[1 0 0]_unless_another_is_named": {"strain_%": [-1.0, 0.0, 1.0], "stress_GPa": [-3.53, 0.0, 3.35], "volume_change_per_unit_strain": 0.51, "band_gap_eV": [5.698, 5.623, 5.544], "charge_+1": {"direction": ["[1 0 0]", null, "[0 1 0]"], "change_in_formation_energy_meV": [54, 0, -63], "the_same_at_the_conduction_band_meV": [130, 0, -142], "mean_distance_from_S_to_its_3_nearest_Al_Å": [2.219, 2.223, 2.228], "mean_distance_from_Ga_to_its_3_nearest_N_Å": [1.899, 1.901, 1.905]}, "charge_0": {"direction": ["[1 0 0]", null, "[0 1 0]"], "change_in_formation_energy_meV": [93, 0, -104], "mean_distance_from_S_to_its_3_nearest_Al_Å": [2.216, 2.219, 2.224], "mean_distance_from_Ga_to_its_3_nearest_N_Å": [1.96, 1.96, 1.968]}, "charge_-1": {"direction": ["[1 0 0]", null, "[0 1 0]"], "change_in_formation_energy_meV": [148, 0, -157], "mean_distance_from_S_to_its_3_nearest_Al_Å": [2.217, 2.22, 2.226], "mean_distance_from_Ga_to_its_3_nearest_N_Å": [2.058, 2.058, 2.076]}, "(+1/0)_above_the_valence_band_eV": [5.206, 5.167, 5.126], "(0/-1)_above_the_valence_band_eV": [5.32, 5.266, 5.213]}}, "run_times": ["HSE06 relaxation and search for lower states of the perfect supercell, in the DFT code (300 atoms): 30 s on one H100.", "HSE06 relaxation and search for lower states, in the DFT code, 3 runs (300 atoms): 33 to 42 s each on one H100.", "HSE06 relaxations and searches for lower states under strain of the perfect supercell, in the DFT code, 4 runs (300 atoms): 50 to 97 s each on one H200.", "HSE06 relaxations and searches for lower states under strain, in the DFT code, 3 runs (300 atoms): 203 to 219 s each on one H100.", "DD-r²SCAN relaxation and search for lower states of the perfect supercell, in the DFT code (300 atoms): 43 s on one H200.", "DD-r²SCAN relaxation and search for lower states, in the DFT code, 3 runs (300 atoms): 42 to 58 s each on one H100.", "r²SCAN relaxation and search for lower states of the perfect supercell, in the DFT code (300 atoms): 66 s on 16 vCPUs (AMD EPYC).", "r²SCAN relaxation and search for lower states, in the DFT code, 3 runs (300 atoms): 133 to 381 s each on 16 vCPUs (Intel Xeon 6975P-C)."]}